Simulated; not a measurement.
{"property": "binding of a point defect to a dislocation", "host": "Cu", "host_structure": "fcc", "dislocation": "1/2⟨110⟩ 60° dislocation", "burgers_vector": "1/2⟨110⟩, 2.52 Å long", "line": "⟨110⟩", "glide_plane": "{111}", "defect": "Ta in place of Cu", "series": ["Substitutes for Cu, and its vacancy, at the 1/2⟨110⟩ 60° dislocation in Cu, by defect", "Ta in place of Cu at the dislocations of Cu, by dislocation", "Substitutional Ta at the 1/2⟨110⟩ 60° dislocation in fcc elements, by host"], "definition": "The defect's energy in the perfect crystal less that at its best place found at the core, each over the same cell without it, so that a positive value means attraction. The defect is defined by the atoms added and removed, and may take any shape.", "cell": "A periodic cell of 630 atoms, 7.6 Å long along the line, has two straight dislocations of opposite sign. Each lies 22 Å from the nearest other, and the cell was strained to cancel its mean normal stresses across the line, which leaves shear stresses of up to 0.9 GPa. Like dislocations repeat every 38 Å on a glide plane, which makes a split or spread core narrower than a lone one. One dislocation takes the defect.", "method": "Plane-wave PAW DFT in our DFT code, at 0 K, with no vibrations or spin–orbit coupling. Every run has a cutoff of 330 eV (the middle of its fade, and below the program's default for many elements), with our DFT code's larger frozen core for Cu, and Gaussian smearing of 0.25 eV. PBEsol relaxed the structures, at its own lattice. The values in r²SCAN and RPBE are single points on those, scaled to each one's own volume. Each supercell's energy follows our DFT code's search for lower electronic states, magnetic ones included. The reference is a perfect supercell of 243 atoms with the same length along the line. Forces are under 0.02 eV/Å, with the atoms over 10 Å across the line from the defect held, on a 1×1×2 k-mesh that is shifted by a quarter step. Half-shifted meshes of 2×3×8 and 3×3×8 in the two cells, run from the same moments with no new search, change PBEsol's binding by -0.04 eV, which is added to each method's value. They also decide between places within 0.08 eV.", "search": "At the core the learned potential PET-MAD made 42 relaxations, from unlike sites and from random leaps. DFT relaxed 4 structures: the lowest of those and some sites picked for their strain or bonding. The perfect crystal was searched likewise, with 1 in DFT.", "known_errors": "This kind of calculation narrowly missed its check against measurements. r²SCAN gave 9 of 13 bindings within a factor of 1.5 (median error 18%), while H in Al, N in Fe, O in Ta and Ag in Al were 36 to 70% too weak. Differences between like cases had 13 of 16 signs right, but a median error of 53%, where 50% was allowed. That covers only the hosts Al, Fe, Ni, Cu, Ag, Ta and W. In a test with embedded-atom potentials, this cell bound a vacancy 15% more strongly in Al and 26% more strongly in Cu than a cell over twice as wide. In 5 DFT repeats, a line at least half as long again changed the binding by 0.015 eV (3%) on average. In 11 random cases, a search twice as wide and from another seed changed none by over 0.03 eV (3%). On nine bindings in Al, Cu, Mo and W, eight of them in smaller cells, r²SCAN in VASP differed by 0.012 eV (2%) on average, and by at most 0.035 eV (9%). On 27 in Al, Nb and Ta it differed by 0.029 eV (4%) on average, and most for Fe, whose moments differed too: by 0.12 eV (14%) in Ta, and by 0.23 eV in Nb, where our DFT code found no binding. In 58 tests of r²SCAN, PBEsol and RPBE on small cells, these settings gave forces within 0.5% of those at 600 eV with the default cores.", "binding_energy_eV": {"PBEsol": 0.29, "r²SCAN": 0.28, "RPBE": 0.19}, "agreement": "All find attraction. They span 0.10 eV, or 39% of their mean size.", "by_place": {"about": "PBEsol's binding at each unlike place that it relaxed, on the relaxations' mesh, plus the finer meshes' change of the best place's binding. So the other rows can be 0.1 eV off.", "columns": ["x from the core's middle (Å)", "y", "the clean site's volume (% over the crystal's)", "nearest atoms", "binding (eV)"], "rows": [[-3.2, 1.2, 5.9, "13 Cu at 2.53–2.91 Å", 0.29], [-1.0, 1.2, 4.6, "13 Cu at 2.53–3.10 Å", 0.24], [15.7, -0.4, -0.2, "12 Cu at 2.55–2.59 Å", 0.0, "between the dislocations"], [-3.3, -0.8, -2.9, "13 Cu at 2.49–3.09 Å", -0.31]]}, "structures_in_PBEsol": {"about": "Of the main states. Atoms are given in Å from the guest, with z along the line, and at the core y normal to {111}. The crystal's nearest neighbours are 2.52 Å apart. A Löwdin charge depends on its basis, and suits only a comparison of the two places.", "clean_core": {"atoms_unlike_the_crystal's_by_common_neighbour_analysis_in_2.52_ang_of_line": {"hcp": 6, "other": 5}}, "at_the_core": {"ang_from_the_core's_middle": 3.5, "side": "away from the extra half-plane (stretched)", "clean_site's_Voronoi_volume_percent_over_the_crystal's": 5.9, "nearest_atoms": "13 Cu at 2.53–2.91 Å", "ang_off_its_site": 0.04, "host_atoms_that_moved_over_0.3_bonds": 0, "Lowdin_charge_e": -0.56, "moment_added_to_the_cell_muB": 0.0, "atoms": ["Ta 0.00 0.00 0.00", "Cu -0.07 -2.20 1.25", "Cu -0.03 -0.01 -2.55", "Cu -0.02 0.00 2.55", "Cu -0.07 -2.19 -1.34", "Cu -0.80 2.13 -1.20", "Cu 1.54 2.10 0.11", "Cu -0.79 2.11 1.36", "Cu -2.38 0.12 -1.27", "Cu -2.38 0.11 1.28", "Cu 2.40 0.04 -1.26", "Cu 2.38 0.04 1.28", "Cu 1.96 -2.07 -0.06", "Cu -2.11 -2.00 -0.04", "Cu 1.48 2.03 -2.41", "Cu 1.49 2.04 2.63", "Cu -3.06 2.17 0.07"]}, "in_the_perfect_crystal": {"nearest_atoms": "12 Cu at 2.55–2.58 Å", "ang_off_its_site": 0.0, "host_atoms_that_moved_over_0.3_bonds": 0, "Lowdin_charge_e": -0.63, "moment_added_to_the_cell_muB": 0.0, "atoms": ["Ta 0.00 0.00 0.00", "Cu 0.00 0.00 -2.55", "Cu 0.00 0.00 2.55", "Cu -2.24 0.00 1.29", "Cu 2.24 0.00 -1.29", "Cu -2.24 0.00 -1.29", "Cu 2.24 0.00 1.29", "Cu 0.74 -2.11 -1.29", "Cu -0.74 2.11 1.29", "Cu -1.49 -2.11 0.00", "Cu 1.49 2.11 0.00", "Cu -0.74 2.11 -1.29", "Cu 0.74 -2.11 1.29", "Cu -1.45 -2.06 -2.52", "Cu 1.45 2.06 2.52", "Cu -1.45 -2.05 2.52", "Cu 1.46 2.06 -2.52", "Cu -2.91 2.06 0.00", "Cu 2.91 -2.06 0.00"]}}, "run_times": ["PBEsol relaxation of the host alone in the dipole's cell, with a search for lower electronic states, in our DFT code (630 atoms): 127 s on one H100.", "a search of a defect's sites and shapes, with the learned potential PET-MAD, 2 runs (243 to 630 atoms): 164 to 225 s each on 16 vCPUs (AMD EPYC).", "PBEsol relaxation of the defect in the dipole's cell, with a search for lower electronic states, in our DFT code, 4 runs (630 atoms): 123 to 132 s each on one H200.", "PBEsol single point of the host alone in the dipole's cell, on a finer mesh, in our DFT code (630 atoms): 132 s on one H100.", "PBEsol single point of the defect in the dipole's cell, on a finer mesh, in our DFT code, 2 runs (630 atoms): 108 to 110 s each on one H200.", "r²SCAN single point of the defect in the dipole's cell, with a search for lower electronic states, in our DFT code (630 atoms): 215 s on one H100.", "r²SCAN single point of the host alone in the dipole's cell, with a search for lower electronic states, in our DFT code (630 atoms): 168 s on one H200.", "RPBE single point of the defect in the dipole's cell, with a search for lower electronic states, in our DFT code (630 atoms): 124 s on one H200.", "RPBE single point of the host alone in the dipole's cell, with a search for lower electronic states, in our DFT code (630 atoms): 108 s on one H200.", "PBEsol relaxation of the host alone in the perfect supercell, with a search for lower electronic states, in our DFT code (243 atoms): 452 s on 16 vCPUs (AMD EPYC).", "PBEsol relaxation of the defect in the perfect supercell, with a search for lower electronic states, in our DFT code (243 atoms): 852 s on 16 vCPUs (AMD EPYC).", "PBEsol single point of the host alone in the perfect supercell, on a finer mesh, in our DFT code (243 atoms): 25 s on one H100.", "PBEsol single point of the defect in the perfect supercell, on a finer mesh, in our DFT code (243 atoms): 24 s on one H200.", "r²SCAN single point of the defect in the perfect supercell, with a search for lower electronic states, in our DFT code (243 atoms): 1,645 s on 16 vCPUs (Intel Xeon).", "r²SCAN single point of the host alone in the perfect supercell, with a search for lower electronic states, in our DFT code (243 atoms): 711 s on 16 vCPUs (AMD EPYC).", "RPBE single point of the defect in the perfect supercell, with a search for lower electronic states, in our DFT code (243 atoms): 777 s on 16 vCPUs (AMD EPYC).", "RPBE single point of the host alone in the perfect supercell, with a search for lower electronic states, in our DFT code (243 atoms): 420 s on 16 vCPUs (AMD EPYC)."]}